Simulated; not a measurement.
{"formula": "V6MoIr", "space_group": "Amm2", "property": "plasma frequency and Fermi velocity", "method": {"name": "r²SCAN", "program": "The DFT code and BoltzTraP2 26.3.1", "known_error": "In our tests on 28 metals, its plasma frequencies missed the measured ones by 13% in the median and were mostly too high, most of all in the magnets Fe and FeSn, at 1.7 and 2.6 times the measured."}, "notes": ["BoltzTraP2 interpolated the bands from 768 irreducible k-points. The sums over the Fermi surface are at 300 K, without spin–orbit coupling. The plasma frequency is Drude's, unscreened. All electrons are taken to have one mean free path λ, which isn't calculated. Correlations that make electrons heavier are left out."], "structure": {"cell": {"a": 4.232, "b": 6.012, "c": 8.483}, "sites": [["V", "2a", 0, 0, 0], ["V", "2b", 0.5, 0, 0.2436], ["V", "4d", 0, 0.2439, 0.247], ["V", "4e", 0.5, 0.2482, 0.997], ["Mo", "2a", 0, 0, 0.4964], ["Ir", "2b", 0.5, 0, 0.7502]], "relaxed_in": "r²SCAN", "starting_structure": "a guess, made by putting other elements into another crystal's structure, and relaxing or resizing it with learned potentials"}, "values": {"plasma_frequency_eV": 5.07, "rms_fermi_velocity_1e5_m_per_s": 4.21, "resistivity_times_mean_free_path_1e-16_ohm_m2": 9.16, "lowest_plasma_frequency_eV": 4.57, "highest_plasma_frequency_eV": 5.82, "resistivity_times_mean_free_path_along_best_axis_1e-16_ohm_m2": 7.21, "resistivity_times_mean_free_path_along_worst_axis_1e-16_ohm_m2": 10.8}, "ground_state": {"method": "r²SCAN", "program": "dft", "energy_above_hull_meV_per_atom": 4, "magnetic_order": "none"}, "notes_on_the_results": {"notes": ["The plasma frequency is 5.82 eV along b, 4.73 along a and 4.57 along c, with a root mean square of 5.07. On their own k-mesh, these sums have 0.75 states per eV and atom at the Fermi level.", "The resistivity times λ is 7.21 × 10⁻¹⁶ Ω m² along b, 10.4 along c and 10.8 along a, with a harmonic mean of 9.16."]}, "run_times": {"this_property": ["r²SCAN single point with band energies (8 atoms, 420 k-points, bands at 120 k-points): 27 s on 4 vCPUs (AMD EPYC).", "r²SCAN single point with band energies, 4 runs (8 atoms, 420 k-points): from 14 s (bands at 320 k-points) to 29 s (bands at 768 k-points) on 16 vCPUs (AMD EPYC), summing to 76 s.", "BoltzTraP2, band interpolation and Boltzmann transport, 3 runs (8 atoms, 9 bands): from 7 s (120 irreducible k-points) to 12 s (768 irreducible k-points) on 4 vCPUs (Intel Xeon), summing to 26 s.", "Together these used 24 vCPU-minutes."]}}